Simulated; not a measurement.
{"formula": "Sc3Ag3Sb4", "space_group": "I-43d", "property": "Bader charges", "method": {"name": "r²SCAN, with Bader's analysis of the density", "program": "our DFT code", "known_error": "In our tests on over 100 crystals, our DFT code's and VASP's mean charges of an element differed by 0.01 e in the median, and by about 0.3 e at most, in perchlorates, where our DFT code's match a calculation with all the electrons."}, "notes": ["A Bader charge is not an oxidation state: in a salt it's usually smaller, and in an alloy it also counts how the atoms share the space.", "Our own script averages the atoms' charges, and gives any maximum of the density on a bond between two like atoms of a non-metal or metalloid to those atoms.", "The values leave out spin–orbit coupling."], "caution": "The crystal's structure or ground state is in some doubt; see the notes after the results.", "structure": {"cell": {"a": 9.662}, "sites": [["Sc", "12a", 0.375, 0, 0.25], ["Ag", "12b", 0.875, 0, 0.25], ["Sb", "16c", 0.0894, 0.0894, 0.0894]], "relaxed_in": "r²SCAN", "starting_structure": "a guess, made by putting other elements into a known structure and scaling its cell"}, "values": {"mean_charges_e": {"Sc": 1.6, "Ag": -0.76, "Sb": -0.63}, "mean_basin_volumes_Å3": {"Sc": 13.0, "Ag": 22.0, "Sb": 30.1}}, "ground_state": {"method": "r²SCAN", "program": "our DFT code", "energy_above_hull_meV_per_atom": 221, "magnetic_order": "none"}, "notes_on_the_results": {"notes": ["The remaining notes are on the crystal's structure and ground state.", "Without spin–orbit coupling, a narrow gap in r²SCAN of a compound of Sb, Te, Hg or Tl can be too wide as well as too narrow."]}, "run_times": {"this_property": ["Our DFT code, r²SCAN single point with Bader charges (20 atoms, 5×5×5 k-mesh): 36 s on 4 vCPUs (AMD EPYC)."]}}